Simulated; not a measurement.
{"material": "P6/mmm ZrB₂(10-11) on Fm-3m MgO(100)", "family": "metals on semiconductors and insulators", "design": {"substrate": "MgO", "film": "ZrB2", "fit": 1}, "method": "One abrupt interface between two stoichiometric slabs in vacuum, at 0 K, with the film strained to the substrate. Indices are on the axes of each space group's standard setting. Each crystal was relaxed beforehand in r²SCAN+rVV10 in VASP. The learned potential PET-MAD ranked its faces and endings, and with D3 chose the arrangement, and but for magnetic metals and some other magnets set the film's thinning and inner displacements and each slab's far face, which DFT holds as they are. r²SCAN+rVV10 in our DFT code (PAW, 480 eV, dipole correction) relaxed up to 6 Å on each side of the interface, and the same atoms of each slab alone, for up to three pairs of endings. The values are those of the pair with the highest work of separation less the cost of its two cuts, which is the potential's less what the bare slabs gain in DFT. Band edges are those of the unstrained bulk crystals in HSE06, plus any spin–orbit shift from r²SCAN in VASP, lined up by the atoms' potentials in each slab's middle, and followed to the interface along any field there.", "check_against_measurements": {"summary": "The barriers were compared with published measurements on 249 pairs, whatever face was measured and with a pair's two barriers related by its measured gap, and were 0.45 eV off for electrons and 0.53 for holes (root mean square), with the largest misses on wide gaps. Their differences between two substrates under one metal beat predicting none, though for electrons only narrowly without the gaps of over 5 eV, but those between two metals on one substrate didn't: they were 0.44 eV off against 0.38, though 70% of those measured at 0.2 eV or more had the right sign. The works were compared with those of 62 pairs, mostly from liquid drops on ceramics or glass and then raised by 28% (the median by which the solid metals' calculated surface energies exceed their liquids' measured surface tensions), and were 0.76 J/m² too high on average, most of all on nitrides, SiC and diamond, and their differences were worse than predicting none (1.04 against 0.54 J/m²). The dipole is unchecked. Where two metals' barriers were calculated to differ by 0.65 eV or more, the measured difference was typically a third of that, so a ranking of metals is the calculation's, and may not hold in real contacts. The 25 electron barriers that were calculated at 0.6 eV or less, with 1.5 eV or more for holes, were 0.5 eV too low on average. About a fifth of the library was added after this comparison: most of its magnets, ordered alloys and semimetals, every crystal of over 24 atoms, and those with Pr, Nd or a noble gas. Eleven electron barriers with those metals, seven of them Cr's, were then 0.77 eV off, or 0.43 without Cr on BN, which was 2.2 eV too low. Three more were stopped unfinished.", "properties": {"electron barrier": {"bar": "missed, with an error in a change of substrate of 0.63 eV, against a bar of 0.40 and 1.31 for predicting no change", "least_change_taken_as_resolved": "0.65 eV"}, "hole barrier": {"bar": "missed, with an error in a change of substrate of 0.80 eV, against a bar of 0.40 and 1.71 for predicting no change", "least_change_taken_as_resolved": "0.8 eV"}}, "failed": {"a barrier's change between two metals on one substrate": "an error of 0.44 eV, against a bar of 0.40 and 0.38 for predicting no change", "work of separation": "an error in a change of 1.04 J/m², against a bar of 0.45 and 0.54 for predicting no change"}}, "known_limit": "Against measurements of liquid metals on crystals with a gap, this method's works of separation did worse than predicting no change. They are those of ideal, clean faces, and can be many times the measured ones, above all on diamond, SiC and nitrides. Our DFT code often warns that a k-mesh, which is shifted off Γ, lacks the crystal's symmetry. For 107 bulk crystals with that warning, the HSE06 gaps were within 0.1 eV of VASP's. Its effect on the slabs is untested.", "warnings": ["Nothing tests how far the two crystals would react in time, or whether this interface could be grown. Other faces, endings or oxygen contents can give very different values."], "substrate": {"formula": "MgO", "space_group": "Fm-3m", "lattice_lengths_A": [4.185, 4.185, 4.185], "face": "(100)", "cells_in_the_ending": 1, "outer_planes_before_relaxing": "MgO, MgO at 2.1 Å", "on_the_relaxed_bare_face": "each element's outermost atom lies at a depth of 0.0 Å for O and 0.0 Å for Mg", "hse06_gap_eV": 6.69, "r2scan_rvv10_gap_without_spin_orbit_coupling_eV": 5.78, "spin_orbit_coupling_included": false, "bare_ionisation_energy_eV": 6.3, "bare_electron_affinity_eV": -0.39}, "film": {"formula": "ZrB2", "space_group": "P6/mmm", "lattice_lengths_A": [3.165, 3.165, 3.547], "face": "(10-11)", "cells_in_the_ending": 1, "outer_planes_before_relaxing": "B, Zr at 0.4 Å, B at 0.7 Å, B at 2.2 Å", "on_the_relaxed_bare_face": "each element's outermost atom lies at a depth of 0.0 Å for B and 0.2 Å for Zr", "note": "The lattice lengths are the unstrained crystal's, and the bare levels the strained film's.", "bare_work_function_eV": 4.22}, "fit": "3 cells of ZrB₂(10-11) on 5 of MgO(100), with [01-1-1] along [01-3], in 43.8 Å² and 144 atoms; the film is strained by +4.4% and −1.4% in the plane and −0.1% along its normal", "values": {"electron_barrier_eV": 3.06, "hole_barrier_eV": 3.63, "work_of_separation_J_per_m2": 1.19, "shortest_distance_across_A": 2.37, "interface_dipole_eV": 1.56}, "standard_errors": {}, "definitions": {"electron_barrier_eV": "The substrate's conduction edge less the Fermi level.", "hole_barrier_eV": "The Fermi level less the substrate's valence edge.", "work_of_separation_J_per_m2": "The energy to part the interface into two relaxed slabs, with the film still strained.", "shortest_distance_across_A": "The shortest distance between an atom of the substrate and one of the film.", "interface_dipole_eV": "How far joining raises the film's levels against the substrate's, from where a common vacuum level puts them."}, "search": ["the learned potential PET-MAD, with D3's dispersion, relaxed 32 placings, and has a work of separation of 1.63 J/m² for this one", "MgO ends, before relaxing and in one cell of its face, in MgO, MgO at 2.1 Å", "ZrB₂ ends, before relaxing and in one cell of its face, in B, Zr at 0.4 Å, B at 0.7 Å, B at 2.2 Å"], "other_endings": [], "bonding": "shortest distance across 2.37 Å (Zr–O, the film's atom first); contacts within 1.17 times their covalent radii and 0.7 Å of both atoms' shortest: Zr–O 4.6 per nm² at 2.37–2.47 Å, B–Mg 4.6 per nm² at 2.52–2.55 Å, Zr–Mg 6.9 per nm² at 3.12–3.16 Å", "structure": {"cell_A": [[2.959, 5.918, 0.0], [-5.918, 2.959, 0.0], [0.0, 0.0, 44.8]], "symbols": "Mg O Mg O Mg O Mg O Mg O Mg O Mg O Mg O Mg O Mg O Mg O Mg O Mg O Mg O Mg O Mg O Mg O Mg O Mg O Mg O Mg O Mg O Mg O Mg O Mg O Mg O Mg O Mg O Mg O Mg O Mg O Mg O Mg O Mg O Mg O Mg O Mg O Mg O Mg O Mg O Mg O Mg O Mg O Mg O Mg O B Zr B B Zr B B Zr B B Zr B B Zr B B Zr B B Zr B B Zr B B Zr B B Zr B B Zr B B Zr B B Zr B B Zr B B Zr B B Zr B B Zr B B Zr B", "substrate_atoms": 90, "positions_from_the_learned_potential_A": [[-2.96, 2.96, 7.19], [-1.48, 4.44, 7.18], [-1.48, 4.44, 9.28], [-2.96, 2.96, 9.3], [-0.0, 5.92, 11.38], [-1.48, 4.44, 11.39], [-1.48, 4.44, 13.48], [-2.96, 5.92, 13.48], [-2.96, 2.96, 15.57], [-1.48, 4.44, 15.57], [-1.48, 4.44, 17.66], [-0.0, 2.96, 17.66], [-2.96, 2.96, 19.77], [-1.48, 4.44, 19.75], [-1.48, 4.45, 21.88], [-2.96, 2.96, 21.88], [-2.94, 2.95, 24.15], [-1.4, 4.45, 24.15], [-2.96, 5.92, 7.19], [-1.48, 7.4, 7.18], [-1.48, 7.4, 9.28], [-2.96, 5.92, 9.3], [-2.96, 2.96, 11.38], [-1.48, 7.4, 11.39], [-1.48, 7.4, 13.48], [-2.96, 8.88, 13.48], [-2.96, 5.92, 15.57], [-1.48, 7.4, 15.57], [-1.48, 7.4, 17.66], [-0.0, 5.92, 17.66], [-2.95, 5.91, 19.77], [-1.48, 7.4, 19.74], [-1.48, 7.39, 21.88], [-2.93, 5.89, 21.86], [-3.05, 5.88, 24.09], [-1.56, 7.38, 24.15], [2.96, 5.92, 7.19], [-4.44, 4.44, 7.18], [-4.44, 4.44, 9.28], [2.96, 5.92, 9.3], [-2.96, 5.92, 11.38], [-4.44, 4.44, 11.39], [-4.44, 4.44, 13.48], [0.0, 2.96, 13.48], [0.0, 0.0, 15.57], [-4.44, 4.44, 15.57], [-4.44, 4.44, 17.66], [-2.96, 2.96, 17.66], [-5.91, 2.96, 19.75], [-4.43, 4.44, 19.74], [-4.43, 4.43, 21.86], [-2.94, 8.86, 21.8], [2.91, 5.89, 23.87], [-4.49, 4.41, 23.89], [-0.0, 2.96, 7.19], [1.48, 4.44, 7.18], [1.48, 4.44, 9.28], [-0.0, 2.96, 9.3], [2.96, 5.92, 11.38], [1.48, 4.44, 11.39], [1.48, 4.44, 13.48], [0.0, 5.92, 13.48], [0.0, 2.96, 15.57], [1.48, 4.44, 15.57], [1.48, 4.44, 17.66], [-2.96, 5.92, 17.66], [-0.0, 2.96, 19.76], [1.48, 4.44, 19.74], [1.48, 4.43, 21.8], [-0.01, 2.98, 21.8], [0.06, 2.99, 23.89], [1.49, 4.45, 23.76], [-0.0, 5.92, 7.19], [-1.48, 1.48, 7.18], [-1.48, 1.48, 9.28], [-0.0, 5.92, 9.3], [-0.0, 2.96, 11.38], [-1.48, 1.48, 11.39], [-1.48, 1.48, 13.48], [-2.96, 2.96, 13.48], [0.0, 5.92, 15.57], [-1.48, 1.48, 15.57], [-1.48, 1.48, 17.66], [2.96, 5.92, 17.66], [-0.01, 5.92, 19.77], [-1.48, 1.48, 19.74], [-1.48, 1.5, 21.85], [-0.03, 5.94, 21.85], [0.08, 5.95, 24.03], [-1.42, 1.51, 23.87], [1.59, 3.57, 37.62], [-2.93, 8.64, 37.38], [0.51, 4.85, 37.16], [-0.63, 4.47, 35.61], [1.81, 3.64, 35.22], [-5.61, 2.82, 34.91], [2.19, 5.41, 33.44], [-0.31, 4.58, 33.08], [-3.76, 6.72, 32.73], [1.04, 3.39, 31.28], [2.52, 5.52, 30.92], [0.02, 4.69, 30.57], [-2.05, 7.29, 29.08], [1.37, 3.5, 28.8], [-3.09, 8.58, 28.39], [1.71, 5.25, 26.86], [-1.72, 7.4, 26.52], [1.57, 3.57, 26.4], [0.61, 6.53, 37.62], [-0.96, 2.72, 37.38], [-3.44, 1.89, 37.16], [-1.62, 7.43, 35.61], [0.83, 6.6, 35.22], [-0.68, 2.82, 34.91], [-1.76, 2.45, 33.44], [-1.3, 7.54, 33.08], [1.17, 6.72, 32.73], [0.05, 6.35, 31.28], [-1.42, 2.57, 30.92], [-0.97, 7.65, 30.57], [-0.07, 1.37, 29.09], [0.39, 6.45, 28.8], [-1.12, 2.67, 28.4], [-2.26, 2.28, 26.9], [0.21, 1.47, 26.61], [0.6, 6.51, 26.43], [-3.34, 3.57, 37.62], [-1.95, 5.68, 37.38], [-4.42, 4.85, 37.16], [0.36, 1.52, 35.61], [-3.12, 3.64, 35.22], [-1.66, 5.77, 34.91], [-2.75, 5.41, 33.44], [0.67, 1.62, 33.08], [-2.78, 3.76, 32.73], [-3.89, 3.39, 31.28], [-2.41, 5.53, 30.92], [-4.91, 4.69, 30.57], [-1.07, 4.33, 29.09], [-3.55, 3.5, 28.82], [-2.11, 5.64, 28.38], [-3.25, 5.26, 26.87], [-0.86, 4.42, 26.55], [-3.33, 3.57, 26.49]], "relaxed_positions_A": [[-2.96, 2.96, 7.19], [-1.48, 4.44, 7.18], [-1.48, 4.44, 9.28], [-2.96, 2.96, 9.3], [-0.0, 5.92, 11.38], [-1.48, 4.44, 11.39], [-1.48, 4.44, 13.48], [-2.96, 5.92, 13.48], [-2.96, 2.96, 15.57], [-1.48, 4.44, 15.57], [-1.48, 4.44, 17.66], [0.0, 2.96, 17.66], [-2.96, 2.96, 19.77], [-1.48, 4.44, 19.76], [-1.48, 4.44, 21.88], [-2.96, 2.96, 21.92], [-2.95, 2.96, 24.13], [-1.42, 4.45, 24.19], [-2.96, 5.92, 7.19], [-1.48, 7.4, 7.18], [-1.48, 7.4, 9.28], [-2.96, 5.92, 9.3], [-2.96, 2.96, 11.38], [-1.48, 7.4, 11.39], [-1.48, 7.4, 13.48], [-2.96, 8.88, 13.48], [-2.96, 5.92, 15.57], [-1.48, 7.4, 15.57], [-1.48, 7.4, 17.66], [0.0, 5.92, 17.66], [-2.95, 5.91, 19.76], [-1.48, 7.4, 19.76], [-1.48, 7.39, 21.88], [-2.93, 5.9, 21.89], [-3.05, 5.89, 24.04], [-1.56, 7.38, 24.18], [2.96, 5.92, 7.19], [-4.44, 4.44, 7.18], [-4.44, 4.44, 9.28], [2.96, 5.92, 9.3], [-2.96, 5.92, 11.38], [-4.44, 4.44, 11.39], [-4.44, 4.44, 13.48], [0.0, 2.96, 13.48], [0.0, 0.0, 15.57], [-4.44, 4.44, 15.57], [-4.44, 4.44, 17.66], [-2.96, 2.96, 17.66], [-5.91, 2.96, 19.76], [-4.43, 4.44, 19.76], [-4.43, 4.43, 21.86], [-2.94, 8.87, 21.82], [2.91, 5.9, 23.87], [-4.5, 4.42, 23.92], [-0.0, 2.96, 7.19], [1.48, 4.44, 7.18], [1.48, 4.44, 9.28], [-0.0, 2.96, 9.3], [2.96, 5.92, 11.38], [1.48, 4.44, 11.39], [1.48, 4.44, 13.48], [0.0, 5.92, 13.48], [0.0, 2.96, 15.57], [1.48, 4.44, 15.57], [1.48, 4.44, 17.66], [-2.96, 5.92, 17.66], [-0.0, 2.96, 19.76], [1.48, 4.44, 19.76], [1.48, 4.44, 21.82], [-0.01, 2.98, 21.83], [0.05, 2.99, 23.9], [1.49, 4.45, 23.8], [-0.0, 5.92, 7.19], [-1.48, 1.48, 7.18], [-1.48, 1.48, 9.28], [-0.0, 5.92, 9.3], [-0.0, 2.96, 11.38], [-1.48, 1.48, 11.39], [-1.48, 1.48, 13.48], [-2.96, 2.96, 13.48], [0.0, 5.92, 15.57], [-1.48, 1.48, 15.57], [-1.48, 1.48, 17.66], [2.96, 5.92, 17.66], [-0.01, 5.92, 19.76], [-1.49, 1.48, 19.76], [-1.49, 1.49, 21.86], [-0.03, 5.94, 21.89], [0.08, 5.95, 24.04], [-1.43, 1.51, 23.92], [1.62, 3.57, 37.69], [-2.91, 8.64, 37.45], [0.54, 4.85, 37.23], [-0.6, 4.47, 35.68], [1.84, 3.64, 35.29], [-5.58, 2.81, 34.98], [2.21, 5.41, 33.51], [-0.29, 4.58, 33.15], [-3.74, 6.72, 32.8], [1.07, 3.38, 31.35], [2.54, 5.52, 30.99], [0.03, 4.68, 30.64], [-2.04, 7.28, 29.15], [1.37, 3.49, 28.86], [-3.08, 8.57, 28.44], [1.69, 5.23, 26.96], [-1.7, 7.4, 26.54], [1.55, 3.56, 26.45], [0.63, 6.52, 37.69], [-0.93, 2.72, 37.45], [-3.41, 1.89, 37.23], [-1.59, 7.43, 35.68], [0.85, 6.6, 35.29], [-0.65, 2.81, 34.98], [-1.73, 2.45, 33.51], [-1.27, 7.54, 33.15], [1.19, 6.72, 32.8], [0.08, 6.34, 31.35], [-1.4, 2.56, 31.0], [-0.96, 7.64, 30.64], [-0.07, 1.36, 29.15], [0.4, 6.44, 28.86], [-1.11, 2.66, 28.45], [-2.28, 2.26, 27.01], [0.24, 1.47, 26.65], [0.56, 6.48, 26.48], [-3.31, 3.57, 37.69], [-1.92, 5.68, 37.45], [-4.4, 4.85, 37.23], [0.39, 1.51, 35.68], [-3.09, 3.64, 35.29], [-1.64, 5.77, 34.98], [-2.72, 5.41, 33.51], [0.7, 1.62, 33.15], [-2.75, 3.76, 32.8], [-3.86, 3.38, 31.35], [-2.39, 5.52, 30.99], [-4.9, 4.68, 30.65], [-1.07, 4.32, 29.15], [-3.55, 3.49, 28.88], [-2.1, 5.63, 28.44], [-3.27, 5.25, 26.98], [-0.84, 4.41, 26.59], [-3.35, 3.55, 26.54]], "largest_force_eV_per_A": 0.028}, "run_times": ["structure search with the learned potential PET-MAD and D3 (144 atoms): 178 s on 16 vCPUs (AMD EPYC).", "r²SCAN+rVV10 potentials and edges of a bulk crystal in our DFT code (2 atoms): 6 s on 16 vCPUs (Intel Xeon).", "HSE06 band edges of a bulk crystal in our DFT code (2 atoms): 4 s on 16 vCPUs (AMD EPYC).", "r²SCAN+rVV10 relaxation of a slab in our DFT code, 3 runs (54 to 144 atoms): 92 to 502 s each on 16 vCPUs (AMD EPYC).", "r²SCAN+rVV10 single point of a slab in our DFT code, 3 runs (54 to 144 atoms): 30 to 301 s each on 16 vCPUs (AMD EPYC)."]}